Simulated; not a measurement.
{"material": "amorphous Si₅₁Mg₂₈Y₂₁ oxynitride with 28% N", "family": "silicate, aluminate and oxynitride glasses", "design": {"Al": 0, "Mg": 28, "Sr": 0, "La": 0, "Y": 21, "Sc": 0, "Ta": 0, "Ti": 0, "nitrogen": 28}, "nominal_atomic_percent": {"Si": 21.1, "Mg": 11.59, "Y": 8.69, "O": 42.21, "N": 16.41}, "method": "One small cell of this glass, which a learned potential quenched from the melt. r²SCAN in the DFT code relaxed the atoms without spin, in a cell whose volume the potential had set, and HSE06 was run on the result. A gap lies between a cell's highest filled and lowest empty levels at Γ, so tail and defect states count. The formation energy is from the elements' crystals and O₂ and N₂ molecules, with no correction. The quench is many orders of magnitude faster than any real melt's, and the glass has no hydrogen or pores, so a deposited film may be denser or lighter. This composition may crystallise, unmix or lose nitrogen when it is really melted.", "check_against_measurements": "None of these values has been checked against measurements.", "atoms_in_the_cell": {"Mg": 9, "N": 13, "O": 34, "Si": 17, "Y": 7}, "shows_crystalline_order": false, "formation_energy_ev_per_atom": -2.564, "r2scan_gap_ev": 3.42, "hse06_gap_ev": 4.335, "relaxation": {"converged": true, "steps": 6, "energy_change_ev": -0.086, "largest_force_left_ev_per_angstrom": 0.038}, "structure_from_the_learned_potential": {"cubic_cell_side_angstrom": 10.002, "positions_angstrom": {"Mg": [[9.399, 6.58, 7.642], [2.347, 8.3, 6.942], [1.076, 5.976, 5.081], [5.722, 3.233, 7.507], [0.406, 9.525, 9.349], [9.094, 6.784, 0.863], [5.068, 0.926, 5.161], [7.362, 6.682, 3.783], [8.397, 2.289, 8.778]], "N": [[9.086, 9.88, 6.326], [4.767, 7.985, 1.871], [6.718, 9.807, 8.147], [5.013, 4.94, 6.421], [9.548, 4.712, 1.063], [1.501, 0.248, 2.957], [8.496, 2.735, 3.0], [2.464, 3.772, 7.257], [6.678, 4.522, 4.108], [4.172, 9.682, 3.87], [1.871, 9.806, 5.649], [5.377, 6.972, 4.528], [0.311, 2.322, 6.051]], "O": [[0.383, 7.538, 6.163], [2.623, 7.829, 3.644], [6.523, 9.754, 5.62], [7.925, 7.218, 6.287], [8.777, 7.969, 9.124], [7.15, 3.829, 9.026], [6.145, 3.217, 1.527], [0.059, 3.343, 8.6], [1.602, 0.865, 0.519], [3.534, 5.982, 8.484], [7.207, 9.638, 1.157], [9.929, 4.89, 3.805], [1.262, 0.666, 7.963], [7.365, 6.88, 1.844], [8.755, 8.259, 4.035], [8.734, 0.509, 9.507], [2.669, 6.357, 6.162], [1.137, 2.942, 2.434], [4.254, 8.833, 7.41], [0.165, 8.395, 1.322], [5.469, 5.517, 0.68], [3.927, 4.726, 3.729], [0.802, 5.809, 8.989], [2.041, 3.769, 0.123], [4.429, 0.4, 9.642], [1.969, 8.102, 9.034], [2.517, 6.338, 0.922], [9.929, 4.873, 6.535], [4.678, 3.415, 9.398], [7.464, 2.115, 6.842], [6.318, 7.802, 9.58], [3.474, 2.041, 1.865], [5.99, 1.833, 3.616], [4.696, 1.446, 7.236]], "Si": [[0.685, 0.713, 6.427], [5.159, 5.203, 4.683], [2.279, 6.526, 9.338], [9.733, 3.854, 2.521], [3.391, 5.162, 7.009], [7.494, 0.432, 6.708], [5.011, 0.078, 8.151], [0.576, 4.349, 9.826], [0.834, 3.565, 7.037], [6.819, 3.132, 3.063], [5.965, 7.111, 1.018], [5.99, 4.044, 0.105], [2.466, 9.545, 4.157], [7.598, 9.165, 9.54], [1.912, 1.56, 1.987], [4.39, 7.974, 3.548], [9.032, 8.3, 5.647]], "Y": [[2.877, 2.043, 8.919], [9.115, 9.826, 2.486], [2.33, 8.545, 1.389], [5.241, 0.527, 1.848], [8.626, 3.537, 5.229], [5.807, 7.425, 6.816], [3.5, 4.368, 1.664]]}}, "structure_relaxed_by_dft": {"cubic_cell_side_angstrom": 10.002, "positions_angstrom": {"Mg": [[9.42, 6.597, 7.65], [2.352, 8.273, 6.925], [1.098, 6.0, 5.052], [5.684, 3.212, 7.521], [0.386, 9.544, 9.329], [9.083, 6.777, 0.863], [5.083, 0.929, 5.146], [7.369, 6.671, 3.786], [8.397, 2.284, 8.756]], "N": [[9.088, 9.875, 6.346], [4.778, 8.009, 1.875], [6.709, 9.786, 8.143], [5.02, 4.936, 6.427], [9.552, 4.698, 1.059], [1.482, 0.239, 2.95], [8.504, 2.749, 3.021], [2.484, 3.755, 7.247], [6.67, 4.54, 4.104], [4.16, 9.707, 3.85], [1.878, 9.801, 5.66], [5.363, 6.983, 4.538], [0.313, 2.322, 6.033]], "O": [[0.393, 7.539, 6.16], [2.627, 7.847, 3.653], [6.527, 9.737, 5.609], [7.935, 7.227, 6.311], [8.797, 7.982, 9.126], [7.134, 3.827, 9.01], [6.166, 3.23, 1.525], [0.064, 3.346, 8.574], [1.585, 0.863, 0.521], [3.522, 5.975, 8.487], [7.216, 9.614, 1.165], [9.943, 4.902, 3.795], [1.249, 0.685, 7.966], [7.365, 6.852, 1.849], [8.762, 8.237, 4.05], [8.722, 0.518, 9.512], [2.682, 6.345, 6.154], [1.14, 2.943, 2.437], [4.246, 8.837, 7.411], [0.144, 8.385, 1.334], [5.468, 5.522, 0.674], [3.92, 4.753, 3.73], [0.796, 5.804, 8.995], [2.034, 3.752, 0.124], [4.418, 0.401, 9.637], [1.955, 8.091, 9.033], [2.519, 6.335, 0.923], [9.962, 4.891, 6.516], [4.673, 3.406, 9.425], [7.455, 2.094, 6.836], [6.345, 7.783, 9.584], [3.465, 2.025, 1.873], [6.013, 1.85, 3.617], [4.694, 1.436, 7.224]], "Si": [[0.686, 0.717, 6.426], [5.155, 5.215, 4.685], [2.272, 6.523, 9.343], [9.743, 3.851, 2.527], [3.395, 5.155, 7.011], [7.49, 0.419, 6.706], [5.004, 0.081, 8.15], [0.575, 4.334, 9.814], [0.853, 3.568, 7.016], [6.832, 3.157, 3.067], [5.975, 7.118, 1.025], [5.985, 4.048, 0.108], [2.453, 9.559, 4.157], [7.6, 9.164, 9.535], [1.901, 1.556, 1.984], [4.39, 7.994, 3.547], [9.042, 8.301, 5.658]], "Y": [[2.855, 2.022, 8.929], [9.1, 9.821, 2.487], [2.299, 8.541, 1.401], [5.246, 0.526, 1.862], [8.626, 3.55, 5.249], [5.809, 7.477, 6.807], [3.505, 4.344, 1.68]]}}, "run_times": ["a learned potential's quench at 7 K/ps in LAMMPS, 4 melts to a run, 4 runs (399 to 403 atoms): 4,473 to 4,712 s each on 4 vCPUs (AMD EPYC).", "a learned potential's quench of 6 small cells in LAMMPS (80 atoms): 290 s on 4 vCPUs (AMD EPYC).", "r²SCAN relaxation, 6 runs (79 to 80 atoms): 28 to 66 s each on 16 vCPUs (Intel Xeon).", "r²SCAN single point, 6 runs (79 to 80 atoms): 10 to 11 s each on 16 vCPUs (Intel Xeon).", "HSE06 single point, 6 runs (79 to 80 atoms): 19 to 40 s each on 16 vCPUs (Intel Xeon)."]}